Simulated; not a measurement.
{"property": "nucleation of a metal on a surface: a small cluster, flat against heaped", "metal": "Rh", "atoms": 2, "substrate": "Mo(110)", "series": ["Rh clusters on Mo(110), by the number of atoms", "Clusters of 2 atoms on Mo(110), by the metal", "Clusters of 2 Rh atoms, by the substrate"], "slab": "The slab was cut from the bulk crystal, and its lowest 48 atoms are held. Its cell has 96 atoms.", "method": "Plane-wave PAW DFT, with a dipole correction, a 3×3 k-mesh and 0.15 eV of Gaussian smearing, from which the energies are extrapolated to none. r²SCAN+rVV10 (cutoff 450 eV) chose the structures. RPBE (420 eV) and PBEsol (420 eV) relaxed those again wherever they give a value, with no wider search. Each of these has its own lattice constant. In the DFT code each final energy had a search for lower electronic states with collinear spins, which doesn't try every magnetic order. There is no spin–orbit, zero-point or thermal term, and no vibrations were calculated. The free atom is in each method's lowest state, which needn't be the real atom's.", "search": "The learned potentials PET-MAD-S v1.6.0 and PET-OMat-S v1.0.0 (with D3) relaxed 200 random, grown and altered starts, and any that split or came within 4.3 Å of its periodic image was dropped. r²SCAN+rVV10 at 450 eV on a 2×2 k-mesh shifted off Γ began to relax 8 of their low structures, and went on with 4, of which 1 had the full settings. A potential also chose some of the relaxations' steps, but every structure here ends on DFT's own forces (at most 0.06 eV/Å, or 0.08 in the other relaxed methods).", "definitions": "A cluster is heaped if an atom sits on top of others, or stands over 1.2 Å above one and clearly further from the slab, so an upright one counts. Any other is called flat, and can be tilted, puckered or even three-dimensional. Either may be a saddle. One under which a bond of the slab has parted counts apart, as reacted. Reactions, alloying and defects weren't searched for. But for their difference, the energies are of the lower of flat and heaped, and a positive binding is a gain.", "known_errors": "This method missed our own marks against measurements. In r²SCAN+rVV10, dimers' binding on metals had a median error of 47% (0.09 eV; always guessing the measured median gives 34%), too strong in 6 of 14, with the right sign in 10 of 11 changes over 0.1 eV. Lone atoms' binding, nearly all on metals, had a median error of 26% (0.53 eV; always guessing the measured median gives 15%), too strong in 21 of 26, with the right sign in 48 of 62 changes over 0.1 eV. Whether the flat cluster of six is the lower gave the observed wetting in 50 of 59 pairs, and wrongly said 'wets' in 9 and 'does not wet' in 0, while guessing that metals alone are wetted gets 50. No nitride, silica or passivated face was among these. A search of twice the effort from another seed, on 25 random pairs of this sort, ended over 0.1 eV lower for 8 of 129 structures and as much higher for 1 (by at most 1.2 eV, or 11% of that one's binding against free atoms). It found 6 forms that the first hadn't, and missed 3. With a denser mesh (and a metal one layer thicker) or a wider sheet, the binding per atom of 12 clusters of four against free atoms moved by at most 0.09 eV (2%). Heaped less flat moved by at most 0.11 eV (10% of its mean size), but for one case whose new search missed the lowest heap, by 2.0 eV.", "energies_eV": {"binding per atom, against lone adatoms": {"r²SCAN+rVV10": 0.03, "RPBE": 0.0, "PBEsol": 0.06}, "binding of the last atom, against a lone adatom": {"r²SCAN+rVV10": 0.06, "RPBE": 0.0, "PBEsol": 0.12}, "energy per atom over the bulk metal": {"r²SCAN+rVV10": -0.23, "RPBE": -0.46, "PBEsol": -0.17}, "binding per atom, against free atoms": {"r²SCAN+rVV10": 6.02, "RPBE": 5.45, "PBEsol": 6.84}}, "agreement_on_the_sign": {"binding per atom, against lone adatoms": "too close to tell, as a value is within 0.04 eV of zero"}, "forms_not_found": {"heaped": "Of the heaped structures that r²SCAN+rVV10 followed, 2 became flat."}, "structures_in_r²SCAN+rVV10": {"surface_cell_ang": [[10.89, -7.7], [7.26, 10.27]], "flat": {"shape": "a line", "raised_atoms": 0, "distances_between_neighbours_ang": [2.83], "each_atom's_nearest_in_the_slab_ang": ["Mo 2.40, Mo 2.50", "Mo 2.40, Mo 2.50"], "heights_over_the_clean_slab's_highest_atom_but_H_ang": [1.84, 1.84], "largest_move_of_a_slab_atom_but_H_ang": 0.11, "bader_charge_e": -1.24, "atoms'_Hirshfeld_moments_muB": [0.0, 0.0], "moment_of_the_cell_muB": 0.0, "work_function_eV": 4.55, "binding_within_the_cluster_lifted_off_and_frozen_eV": 1.66, "binding_of_that_frozen_cluster_to_the_slab_eV": 10.38, "distance_to_its_periodic_image_ang": 11.0, "atoms_from_its_middle_ang": ["Rh -0.40 1.36 0.00", "Rh 0.40 -1.36 0.00"], "nearest_slab_atoms_ang": ["Mo 0.50 2.66 -1.80", "Mo -0.50 -2.66 -1.80", "Mo 1.40 0.08 -1.78", "Mo -1.40 -0.08 -1.78", "Mo -2.23 2.51 -1.77", "Mo 2.23 -2.51 -1.77"]}}, "lone_adatom": {"binding_against_the_free_atom_eV": {"r²SCAN+rVV10": 5.99, "RPBE": 5.45, "PBEsol": 6.79}, "in_r²SCAN+rVV10": {"each_atom's_nearest_in_the_slab_ang": ["Mo 2.43, Mo 2.43"], "heights_over_the_clean_slab's_highest_atom_but_H_ang": [1.83], "largest_move_of_a_slab_atom_but_H_ang": 0.09, "bader_charge_e": -0.66, "atoms'_Hirshfeld_moments_muB": [0.0], "moment_of_the_cell_muB": 0.0, "work_function_eV": 4.6}}, "free_atom's_unpaired_electrons": {"r²SCAN+rVV10": 3.0, "RPBE": 3.0, "PBEsol": 3.0}, "bulk_metal_cohesive_energy_eV": {"r²SCAN+rVV10": 5.79, "RPBE": 4.99, "PBEsol": 6.68}, "clean_slab_in_r²SCAN+rVV10": {"work_function_eV": 4.75}, "run_times": ["search for a cluster's structures on the learned potential PET-MAD-S v1.6.0, 2 runs (97 to 98 atoms): 147 to 478 s each on 8 vCPUs (AMD EPYC).", "search for a cluster's structures on the learned potential PET-OMat-S v1.0.0, 2 runs (97 to 98 atoms): 156 to 558 s each on 8 vCPUs (AMD EPYC).", "r²SCAN+rVV10 points of a first look at a cluster (first steps chosen on PET-MAD-S v1.6.0, corrected to them), in the DFT code, 4 runs (97 to 98 atoms): 320 to 457 s each on 16 vCPUs (AMD EPYC).", "r²SCAN+rVV10 points of a first look at a cluster (first steps chosen on PET-OMat-S v1.0.0, corrected to them), in the DFT code, 6 runs (97 to 98 atoms): 294 to 2,444 s each on 16 vCPUs (AMD EPYC, Intel Xeon).", "r²SCAN+rVV10 points that relax a cluster (first steps chosen on PET-MAD-S v1.6.0, corrected to them), in the DFT code, 2 runs (98 atoms): 105 to 348 s each on 8 vCPUs (AMD EPYC, Intel Xeon).", "r²SCAN+rVV10 points that relax a cluster (first steps chosen on PET-OMat-S v1.0.0, corrected to them), in the DFT code, 2 runs (98 atoms): 5,021 to 5,563 s each on 16 vCPUs (AMD EPYC, Intel Xeon).", "r²SCAN+rVV10 points that relax a cluster, with the search for lower states (first steps chosen on PET-MAD-S v1.6.0, corrected to them), in the DFT code (98 atoms): 678 s on 32 vCPUs (Intel Xeon).", "RPBE points that relax a cluster, with the search for lower states (first steps chosen on PET-MAD-S v1.6.0, corrected to them), in the DFT code (98 atoms): 180 s on 32 vCPUs (AMD EPYC).", "PBEsol points that relax a cluster, with the search for lower states (first steps chosen on PET-MAD-S v1.6.0, corrected to them), in the DFT code (98 atoms): 307 s on 32 vCPUs (Intel Xeon).", "r²SCAN+rVV10 single points of a cluster lifted off its slab, with the search for lower states, in the DFT code (2 atoms): 263 s on 8 vCPUs (AMD EPYC).", "r²SCAN+rVV10 relaxation of a bulk metal in the DFT code, 2 runs (1 atoms): 9 s each on 8 vCPUs (AMD EPYC).", "r²SCAN+rVV10 relaxation of a clean slab (96 atoms): 973 s on 16 vCPUs (AMD EPYC).", "test of whether clusters break a slab's bonds, on the learned potential PET-MAD-S v1.6.0 (100 atoms): 132 s on 4 vCPUs (AMD EPYC).", "test of whether clusters break a slab's bonds, on the learned potential PET-OMat-S v1.0.0 (100 atoms): 102 s on 4 vCPUs (AMD EPYC).", "r²SCAN+rVV10 points that relax a cluster, with the search for lower states (first steps chosen on PET-OMat-S v1.0.0, corrected to them), in the DFT code (97 atoms): 599 s on 32 vCPUs (AMD EPYC).", "RPBE relaxation of a bulk metal in the DFT code, 2 runs (1 atoms): 7 to 8 s each on 8 vCPUs (AMD EPYC).", "RPBE relaxation of a clean slab, 2 runs (96 atoms): 52 to 406 s each on 16 vCPUs (AMD EPYC).", "RPBE points that relax a cluster, with the search for lower states (first steps chosen on PET-OMat-S v1.0.0, corrected to them), in the DFT code (97 atoms): 319 s on 32 vCPUs (AMD EPYC).", "PBEsol relaxation of a bulk metal in the DFT code, 2 runs (1 atoms): 7 to 8 s each on 8 vCPUs (AMD EPYC).", "PBEsol relaxation of a clean slab, 2 runs (96 atoms): 48 to 577 s each on 16 vCPUs (AMD EPYC).", "PBEsol points that relax a cluster, with the search for lower states (first steps chosen on PET-OMat-S v1.0.0, corrected to them), in the DFT code (97 atoms): 267 s on 32 vCPUs (AMD EPYC).", "r²SCAN+rVV10 single point of a clean slab, with the search for lower states, in the DFT code (96 atoms): 891 s on 16 vCPUs (AMD EPYC).", "r²SCAN+rVV10 states of a free atom in the DFT code (1 atoms): 35 s on 8 vCPUs (AMD EPYC).", "RPBE single point of a clean slab, with the search for lower states, in the DFT code (96 atoms): 519 s on 16 vCPUs (AMD EPYC).", "RPBE states of a free atom in the DFT code (1 atoms): 13 s on 8 vCPUs (AMD EPYC).", "PBEsol single point of a clean slab, with the search for lower states, in the DFT code (96 atoms): 446 s on 16 vCPUs (AMD EPYC).", "PBEsol states of a free atom in the DFT code (1 atoms): 15 s on 8 vCPUs (AMD EPYC)."]}